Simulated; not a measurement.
{"formula": "RbTaTeO6", "space_group": "Imma", "property": "band gap", "method": {"name": "HSE06, without phonons or spin–orbit coupling, but for the values that name the coupling", "program": "dft"}, "notes": ["HSE06's band edges were sought on its k-mesh, at points where the ground state's bands lie at or near their edges, and where its own levels pointed to a narrower gap. So a place that symmetry doesn't fix is usually taken from those bands, and is only rough.", "The change that spin–orbit coupling makes to the gap is from HSE06 made self-consistent with it.", "Coordinates of k are in the reciprocal axes of the conventional cell."], "values": {"band_gap_eV": 4.11, "gap_type": "indirect", "valence_top_at": "near k = (0, 0.59, 0)", "conduction_bottom_at": "Γ", "least_direct_gap_eV": 4.56, "least_direct_gap_at": "near k = (0, 0.38, 0)", "band_gap_with_spin_orbit_eV": 4.12, "least_direct_gap_with_spin_orbit_eV": 4.57}, "structure": {"cell": {"a": 7.215, "b": 7.328, "c": 10.286}, "sites": [["Rb", "4e", 0, 0.25, 0.6283], ["Ta", "4a", 0, 0, 0], ["Te", "4c", 0.25, 0.25, 0.25], ["O", "4e", 0, 0.25, 0.3208], ["O", "4e", 0, 0.25, 0.9353], ["O", "16j", 0.1954, 0.0633, 0.1277]], "relaxed_in": "r²SCAN", "starting_structure": "a guess, made by putting other elements into another crystal's structure, and relaxing or resizing it with learned potentials"}, "ground_state": {"method": "r²SCAN", "program": "dft", "energy_above_hull_meV_per_atom": 0, "band_gap_eV": 3.09, "band_gap_with_spin_orbit_eV": 3.1, "magnetic_order": "none"}, "notes_on_the_results": {"on_the_method": {"known_error": "In our tests on 35 oxides of early transition metals to which it gave over 4 eV, HSE06's gap was always wider than the measured one, mostly an edge of absorption, by 1.0 eV on average."}}, "run_times": {"this_property": ["HSE06 single point with band energies, 2 runs (18 atoms): 20 s (16 k-points, bands at 2 k-points) and 26 s (3×3×3 k-mesh, bands at 7 k-points) on 16 vCPUs (Intel Xeon).", "HSE06+SOC single point with band energies (18 atoms, 16 k-points, bands at 2 k-points): 2.0 min on 16 vCPUs (Intel Xeon).", "Together these used 45 vCPU-minutes."]}}